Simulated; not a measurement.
{"material": "Fm-3m La(100) on P4/nmm Bi₂OS₂(001)", "family": "metals on semiconductors and insulators", "design": {"substrate": "Bi2OS2", "film": "La Fm-3m", "fit": 1}, "method": "Our DFT code. r²SCAN+rVV10 with PAW at 480 eV and a dipole correction, on two stoichiometric slabs that meet at one interface, in vacuum. A metal's slab is about 12 Å thick, and another's about 18 to 22 Å, or less in the densest crystals. The learned potential PET-MAD, with D3, thins the strained film, relaxes each slab's far face, and searches the placings of a few stored endings. It moves a magnetic metal, and some other magnets, only as a whole, and those thin as a usual metal does. For up to three pairs of endings, DFT then relaxes up to 6 Å on each side of the interface, with the rest of the film rigid, and the same atoms of each slab alone. The values are those of the pair with the highest work of separation less the cost of its two cuts, which is the potential's less what the bare slabs gain in DFT. Band edges are the unstrained bulk crystals' in HSE06, plus spin–orbit shifts from r²SCAN in VASP where an element is as heavy as Cu (in a magnet, only with Se, Br, Te or I). They are lined up by the atoms' potentials in each slab's middle, and followed to the interface along any field there. Where a metal's carriers enter r²SCAN's own bands, they are read just behind the relaxed atoms. The crystals were relaxed once beforehand in VASP's r²SCAN+rVV10, and PET-MAD ranked their faces.", "check_against_measurements": {"summary": "The barriers were compared with published measurements on 249 pairs, whatever face was measured and with a pair's two barriers related by its measured gap, and were 0.45 eV off for electrons and 0.53 for holes (root mean square), with the largest misses on wide gaps. Their differences between two substrates under one metal beat predicting none, though for electrons only narrowly without the gaps of over 5 eV, but those between two metals on one substrate didn't: they were 0.44 eV off against 0.38, though 70% of those measured at 0.2 eV or more had the right sign. The works were compared with those of 62 pairs, mostly from liquid drops on ceramics or glass and then raised by 28% (the median by which the solid metals' calculated surface energies exceed their liquids' measured surface tensions), and were 0.76 J/m² too high on average, most of all on nitrides, SiC and diamond, and their differences were worse than predicting none (1.04 against 0.54 J/m²). The dipole is unchecked. Where two metals' barriers were calculated to differ by 0.65 eV or more, the measured difference was typically a third of that, so a ranking of metals is the calculation's, and may not hold in real contacts. The 25 electron barriers that were calculated at 0.6 eV or less, with 1.5 eV or more for holes, were 0.5 eV too low on average. About a fifth of the library was added after this comparison: most of its magnets, ordered alloys and semimetals, every crystal of over 24 atoms, and those with Pr, Nd or a noble gas. Eleven electron barriers with those metals, seven of them Cr's, were then 0.77 eV off, or 0.43 without Cr on BN, which was 2.2 eV too low. Three more were stopped unfinished.", "properties": {"electron barrier": {"bar": "missed, with an error in a change of substrate of 0.63 eV, against a bar of 0.40 and 1.31 for predicting no change", "least_change_taken_as_resolved": "0.65 eV"}, "hole barrier": {"bar": "missed, with an error in a change of substrate of 0.80 eV, against a bar of 0.40 and 1.71 for predicting no change", "least_change_taken_as_resolved": "0.8 eV"}}, "failed": {"a barrier's change between two metals on one substrate": "an error of 0.44 eV, against a bar of 0.40 and 0.38 for predicting no change", "work of separation": "an error in a change of 1.04 J/m², against a bar of 0.45 and 0.54 for predicting no change"}}, "known_limit": "Against measurements of liquid metals on crystals with a gap, this method's works of separation did worse than predicting no change. They are those of ideal, clean faces, and can be many times the measured ones, above all on diamond, SiC and nitrides.", "no_result": "In the learned potential PET-MAD the two crystals' atoms mix at once, so the search found no abrupt interface.", "run_times": ["HSE06 band edges of a bulk crystal in our DFT code (10 atoms): 9 s on 16 vCPUs (AMD EPYC).", "r²SCAN+rVV10 potentials and edges of a bulk crystal in our DFT code (10 atoms): 5 s on 16 vCPUs (AMD EPYC)."]}